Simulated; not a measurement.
{"property": "nucleation of a metal on a surface: a small cluster, flat against heaped", "metal": "Zn", "atoms": 3, "substrate": "Mo(110)", "series": ["Zn clusters on Mo(110), by the number of atoms", "Clusters of 3 atoms on Mo(110), by the metal", "Clusters of 3 Zn atoms, by the substrate"], "slab": "The slab was cut from the bulk crystal, and its lowest 48 atoms are held. Its cell has 96 atoms.", "method": "Plane-wave PAW DFT, with a dipole correction, a 3×3 k-mesh and 0.15 eV of Gaussian smearing, from which the energies are extrapolated to none. r²SCAN+rVV10 (cutoff 450 eV) chose the structures. RPBE (420 eV) and PBEsol (420 eV) relaxed those again wherever they give a value, with no wider search. Each of these has its own lattice constant. In the DFT code each final energy had a search for lower electronic states with collinear spins, which doesn't try every magnetic order. There is no spin–orbit, zero-point or thermal term, and no vibrations were calculated. The free atom is in each method's lowest state, which needn't be the real atom's.", "search": "The learned potentials PET-MAD-S v1.6.0 and PET-OMat-S v1.0.0 (with D3) relaxed 200 random, grown and altered starts, and any that split or came within 4.3 Å of its periodic image was dropped. r²SCAN+rVV10 at 450 eV on a 2×2 k-mesh shifted off Γ began to relax 11 of their low structures, and went on with 8, of which 4 had the full settings. A potential also chose some of the relaxations' steps, but every structure here ends on DFT's own forces (at most 0.06 eV/Å, or 0.08 in the other relaxed methods).", "definitions": "A cluster is heaped if an atom sits on top of others, or stands over 1.2 Å above one and clearly further from the slab, so an upright one counts. Any other is called flat, and can be tilted, puckered or even three-dimensional. Either may be a saddle. One under which a bond of the slab has parted counts apart, as reacted. Reactions, alloying and defects weren't searched for. But for their difference, the energies are of the lower of flat and heaped, and a positive binding is a gain.", "known_errors": "This method missed our own marks against measurements. In r²SCAN+rVV10, dimers' binding on metals had a median error of 47% (0.09 eV; always guessing the measured median gives 34%), too strong in 6 of 14, with the right sign in 10 of 11 changes over 0.1 eV. Lone atoms' binding, nearly all on metals, had a median error of 26% (0.53 eV; always guessing the measured median gives 15%), too strong in 21 of 26, with the right sign in 48 of 62 changes over 0.1 eV. Whether the flat cluster of six is the lower gave the observed wetting in 50 of 59 pairs, and wrongly said 'wets' in 9 and 'does not wet' in 0, while guessing that metals alone are wetted gets 50. No nitride, silica or passivated face was among these. A search of twice the effort from another seed, on 25 random pairs of this sort, ended over 0.1 eV lower for 8 of 129 structures and as much higher for 1 (by at most 1.2 eV, or 11% of that one's binding against free atoms). It found 6 forms that the first hadn't, and missed 3. With a denser mesh (and a metal one layer thicker) or a wider sheet, the binding per atom of 12 clusters of four against free atoms moved by at most 0.09 eV (2%). Heaped less flat moved by at most 0.11 eV (10% of its mean size), but for one case whose new search missed the lowest heap, by 2.0 eV.", "energies_eV": {"heaped less flat, for the whole cluster (positive if flat is lower)": {"r²SCAN+rVV10": 1.38, "RPBE": 0.94, "PBEsol": 1.32}, "binding per atom, against lone adatoms": {"r²SCAN+rVV10": 0.17, "RPBE": 0.08, "PBEsol": 0.16}, "binding of the last atom, against a lone adatom": {"r²SCAN+rVV10": 0.29, "RPBE": 0.16, "PBEsol": 0.27}, "energy per atom over the bulk metal": {"r²SCAN+rVV10": -0.39, "RPBE": -0.48, "PBEsol": -0.4}, "binding per atom, against free atoms": {"r²SCAN+rVV10": 2.08, "RPBE": 1.22, "PBEsol": 1.98}}, "agreement_on_the_sign": {"heaped less flat, for the whole cluster (positive if flat is lower)": "all 3 methods agree", "binding per atom, against lone adatoms": "all 3 methods agree"}, "structures_in_r²SCAN+rVV10": {"surface_cell_ang": [[10.89, -7.7], [7.26, 10.27]], "flat": {"shape": "planar", "raised_atoms": 0, "distances_between_neighbours_ang": [2.65, 2.65, 3.09], "each_atom's_nearest_in_the_slab_ang": ["Mo 2.57, Mo 2.61, Mo 2.90", "Mo 2.57, Mo 2.61, Mo 2.90", "Mo 2.59, Mo 2.59, Mo 2.87"], "heights_over_the_clean_slab's_highest_atom_but_H_ang": [2.02, 2.02, 2.0], "largest_move_of_a_slab_atom_but_H_ang": 0.1, "bader_charge_e": -0.36, "atoms'_Hirshfeld_moments_muB": [0.0, 0.0, 0.0], "moment_of_the_cell_muB": 0.0, "work_function_eV": 4.53, "binding_within_the_cluster_lifted_off_and_frozen_eV": 0.41, "binding_of_that_frozen_cluster_to_the_slab_eV": 5.83, "distance_to_its_periodic_image_ang": 9.5, "atoms_from_its_middle_ang": ["Zn 1.48 0.85 0.01", "Zn -0.31 -1.68 0.01", "Zn -1.17 0.83 -0.01"], "nearest_slab_atoms_ang": ["Mo 0.71 -0.50 -2.04", "Mo -2.09 -0.56 -1.99", "Mo -0.17 2.16 -1.99", "Mo -1.14 -3.12 -2.01", "Mo 2.56 2.11 -2.01", "Mo -2.91 2.06 -1.93", "Mo 3.42 -0.47 -1.96", "Mo 1.59 -3.07 -1.96"]}, "heaped": {"shape": "planar", "raised_atoms": 1, "distances_between_neighbours_ang": [2.5, 2.51, 2.78], "each_atom's_nearest_in_the_slab_ang": ["Mo 4.04", "Mo 2.58, Mo 2.63, Mo 2.92", "Mo 2.60, Mo 2.60, Mo 2.86"], "heights_over_the_clean_slab's_highest_atom_but_H_ang": [3.96, 2.02, 2.02], "largest_move_of_a_slab_atom_but_H_ang": 0.09, "bader_charge_e": -0.23, "atoms'_Hirshfeld_moments_muB": [0.0, 0.0, 0.0], "moment_of_the_cell_muB": 0.0, "work_function_eV": 4.44, "binding_within_the_cluster_lifted_off_and_frozen_eV": 0.39, "binding_of_that_frozen_cluster_to_the_slab_eV": 4.47, "distance_to_its_periodic_image_ang": 11.2, "atoms_from_its_middle_ang": ["Zn 0.00 -0.51 1.29", "Zn 1.39 0.27 -0.65", "Zn -1.39 0.25 -0.64"], "nearest_slab_atoms_ang": ["Mo 2.39 1.49 -2.68", "Mo -0.33 1.52 -2.64", "Mo -2.23 -1.15 -2.67", "Mo 0.49 -1.17 -2.67", "Mo -3.09 1.45 -2.59", "Mo 3.22 -1.08 -2.59"]}}, "lone_adatom": {"binding_against_the_free_atom_eV": {"r²SCAN+rVV10": 1.91, "RPBE": 1.13, "PBEsol": 1.82}, "in_r²SCAN+rVV10": {"each_atom's_nearest_in_the_slab_ang": ["Mo 2.58, Mo 2.58, Mo 2.93, Mo 2.96"], "heights_over_the_clean_slab's_highest_atom_but_H_ang": [1.99], "largest_move_of_a_slab_atom_but_H_ang": 0.05, "bader_charge_e": -0.1, "atoms'_Hirshfeld_moments_muB": [0.0], "moment_of_the_cell_muB": 0.0, "work_function_eV": 4.63}}, "free_atom's_unpaired_electrons": {"r²SCAN+rVV10": 0.0, "RPBE": 0.0, "PBEsol": 0.0}, "bulk_metal_cohesive_energy_eV": {"r²SCAN+rVV10": 1.69, "RPBE": 0.74, "PBEsol": 1.58}, "clean_slab_in_r²SCAN+rVV10": {"work_function_eV": 4.75}, "other_runs": "Those of the lone adatom, the clean slab and the other references are in this pair's record of two atoms, and each smaller cluster's in its own.", "run_times": ["search for a cluster's structures on the learned potential PET-MAD-S v1.6.0 (99 atoms): 232 s on 8 vCPUs (Intel Xeon).", "search for a cluster's structures on the learned potential PET-OMat-S v1.0.0 (99 atoms): 176 s on 8 vCPUs (Intel Xeon).", "r²SCAN+rVV10 points of a first look at a cluster (first steps chosen on PET-MAD-S v1.6.0, corrected to them), in the DFT code, 3 runs (99 atoms): 20 to 26 s each on one H100.", "r²SCAN+rVV10 points of a first look at a cluster (first steps chosen on PET-OMat-S v1.0.0, corrected to them), in the DFT code, 8 runs (99 atoms): 17 to 23 s each on one H100.", "r²SCAN+rVV10 points that relax a cluster (first steps chosen on PET-MAD-S v1.6.0, corrected to them), in the DFT code, 2 runs (99 atoms): 20 to 24 s each on one H100.", "r²SCAN+rVV10 points that relax a cluster, with the search for lower states (first steps chosen on PET-MAD-S v1.6.0, corrected to them), in the DFT code (99 atoms): 57 s on one H100.", "r²SCAN+rVV10 points that relax a cluster, with the search for lower states (first steps chosen on PET-OMat-S v1.0.0, corrected to them), in the DFT code, 3 runs (99 atoms): 50 to 54 s each on one H100.", "RPBE points that relax a cluster, with the search for lower states (first steps chosen on PET-MAD-S v1.6.0, corrected to them), in the DFT code (99 atoms): 35 s on one H100.", "PBEsol points that relax a cluster, with the search for lower states (first steps chosen on PET-MAD-S v1.6.0, corrected to them), in the DFT code (99 atoms): 30 s on one H100.", "r²SCAN+rVV10 single points of a cluster lifted off its slab, with the search for lower states, in the DFT code, 2 runs (3 atoms): 9 s each on one H100.", "RPBE points that relax a cluster, with the search for lower states (first steps chosen on PET-OMat-S v1.0.0, corrected to them), in the DFT code (99 atoms): 41 s on one H100.", "PBEsol points that relax a cluster, with the search for lower states (first steps chosen on PET-OMat-S v1.0.0, corrected to them), in the DFT code (99 atoms): 38 s on one H100."]}